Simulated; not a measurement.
{"formula": "Ba3Sr2Ti5O15", "space_group": "C2/m", "property": "relaxed structure and ground state", "method": {"name": "rev-vdW-DF2", "program": "VASP 6.6.1", "in_general": "The crystal is relaxed with density functional theory in VASP, a plane-wave PAW code, using rev-vdW-DF2, a nonlocal van der Waals functional, with spin. DFT starts from a learned potential's guess (PET-MAD or PET-OMat) where that lies near the starting structure, and from the starting structure too where the guess goes far. A few collinear magnetic orders are tried wherever a moment survives, and the relaxation keeps the starting symmetry unless such an order lowers it. All this is at 0 K, for perfectly ordered crystals, without zero-point energy, spin–orbit coupling or a Hubbard U. VASP gives the energies, forces and stresses, and our own optimiser moves the atoms and the cell, with the stress corrected for the finite cutoff.", "caveats": ["The real crystal has Ba and Sr at random. This is an ordered model of it, in a supercell of five formula units, which isn't cubic."]}, "structure": {"cell": {"a": 16.802, "b": 5.606, "c": 6.866, "beta": 105.8}, "sites": [["Ba", "2a", 0, 0, 0], ["Ba", "4i", 0.4001, 0, 0.6014], ["Sr", "4i", 0.1997, 0, 0.8005], ["Ti", "2c", 0, 0, 0.5], ["Ti", "4i", 0.201, 0, 0.2998], ["Ti", "4i", 0.398, 0, 0.0996], ["O", "2b", 0, 0.5, 0], ["O", "4f", 0.25, 0.25, 0.5], ["O", "4i", 0.1005, 0, 0.3995], ["O", "4i", 0.2994, 0, 0.199], ["O", "8j", 0.0522, 0.2476, 0.7003], ["O", "8j", 0.1531, 0.2504, 0.0973]], "relaxed_in": "rev-vdW-DF2", "starting_structure": "a guess, made by putting Sr on some of the Ba sites of a supercell of BaTiO3", "before_relaxation": {"space_group": "C2/m", "cell": {"a": 16.793, "b": 5.598, "c": 6.856, "beta": 105.79}, "sites": [["Ba", "2a", 0, 0, 0], ["Ba", "4i", 0.4, 0, 0.6], ["Sr", "4i", 0.2, 0, 0.8], ["Ti", "2c", 0, 0, 0.5], ["Ti", "4i", 0.2, 0, 0.3], ["Ti", "4i", 0.4, 0, 0.1], ["O", "2b", 0, 0.5, 0], ["O", "4f", 0.25, 0.25, 0.5], ["O", "4i", 0.1, 0, 0.4], ["O", "4i", 0.3, 0, 0.2], ["O", "8j", 0.05, 0.25, 0.7], ["O", "8j", 0.15, 0.25, 0.1]]}}, "values": {"volume_Å3_per_atom": 12.45, "density_g_per_cm3": 5.69, "formation_energy_eV_per_atom": -3.346, "band_gap_eV": 1.81, "least_direct_gap_eV": 1.93, "magnetic_order": "none"}, "notes_on_the_results": {"notes": ["Relaxed Ba₃Sr₂Ti₅O₁₅: space group C2/m, 25 atoms in the primitive cell, 12.45 Å³ per atom, 5.69 g/cm³", "Neighbours: Ba1 and Ba2 have 12 O at 2.79 to 2.85 Å [BaO₁₂ cuboctahedron]. Sr has 12 O at 2.76 to 2.81 Å [SrO₁₂ cuboctahedron]. Ti1, Ti2 and Ti3 have 6 O at 1.96 to 2.01 Å [TiO₆ octahedron]. O1 has 2 Ti at 2.01 Å (180° apart) and 4 Ba (2 at 2.79 and 2 at 2.80 Å). O2 and O6 have 2 Ti at 1.97 to 1.99 Å (178 to 180° apart), 2 Ba at 2.80 to 2.85 Å and 2 Sr at 2.76 to 2.81 Å. O3 and O5 have 2 Ti at 1.98 to 1.99 Å (179 to 180° apart), 3 Ba at 2.80 to 2.84 Å and 1 Sr at 2.76 to 2.80 Å. O4 has 2 Ti at 1.96 Å (180° apart), 3 Sr (1 at 2.79 and 2 at 2.80 Å) and 1 Ba at 2.82 Å. The shortest Sr–Ti distance is 3.40 Å, Ba–Ti 3.42 Å, Ti–Ti 3.91 Å, Ba–Sr 3.96 Å, Ba–Ba 3.96 Å and Sr–Sr 3.96 Å.", "Formation energy: −3.346 eV per atom, from bcc Ba (space group Im-3m), fcc Sr (space group Fm-3m), ω-Ti (space group P6/mmm; rev-vdW-DF2 puts this form 11 meV per atom lower than hcp Ti) and O₂ molecules.", "Magnetism: no moments survive from a start with parallel spins.", "Band gap (rev-vdW-DF2): 1.81 eV, indirect, from the zone-boundary point k = (1, 0, −0.5) to Γ. The least direct gap is 1.93 eV, at a point near k = (0.1, 0.06, 0.11). Here k is in the reciprocal axes of the conventional cell."]}, "run_times": {"this_calculation": ["The learned potential PET-MAD, first guess at the structure, which DFT may not use (25 atoms): 16 s on 4 vCPUs (AMD EPYC).", "VASP, rev-vdW-DF2 single point, 2 runs (25 atoms): 4.6 min (72 k-points) and 6.4 min (16 k-points, spin-polarised, light settings) on 32 vCPUs.", "The learned potential PET-OMat, finite-difference Hessian to precondition DFT's relaxation (25 atoms): 12 s on 4 vCPUs (Intel Xeon).", "VASP, rev-vdW-DF2 relaxation (25 atoms, 16 k-points, 3 steps): 9.9 min on 32 vCPUs (AMD EPYC).", "VASP, rev-vdW-DF2 single point with band energies (25 atoms, 36 k-points, bands at 202 k-points): 17 min on 32 vCPUs (AMD EPYC).", "Together these used 20 vCPU-hours."]}}